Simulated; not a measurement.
{"film": "amorphous In–Zn oxide (In:Zn = 1:5)", "defect": "an added H₂ molecule", "series": "H₂ molecules in amorphous In–Zn oxide (In:Zn = 1:5), from site to site", "method": "Plane-wave PAW DFT in our DFT code, at the one k-point (¼, ¼, ¼) and at the film's own fixed lattice. r²SCAN found the structures, with the middle of a smooth cutoff at 330 eV in the searches and then at 540 eV. HSE06, DD-PBE0 and HISS are single points at those structures, at 510 eV. DD-PBE0 has 1/ε∞ = 0.253 of exact exchange, by the film's calculated ε∞, and HISS is a double range-separated hybrid. An even number of electrons was relaxed without spin, and then tested for a lower magnetic state in r²SCAN, but in the hybrids only at saddles with a narrow gap. \"HSE06, relaxed\" is no single point, but has each structure converged again in HSE06. At each charge DFT relaxed starting structures about the site, and for a full shell that stayed there a learned potential proposed more. The lowest form at the site was taken, which needn't be the lowest in the cell. Where hops were searched, it then settled, step by step, into any lower minimum that it reaches with its electrons kept, either over less than 0.2 eV or, if that minimum is no hop away, by a way no higher than its lowest hop. Values are for the settled form unless they say otherwise. Only intact H₂ was searched, and a split pair may lie lower. Its turning is treated as a harmonic vibration, which is crude in a wide void. A hop moves an O or H by over 1.5 Å to another site, or changes what an H is bonded to. It keeps any trapped electrons at every minimum and saddle on its way, and in r²SCAN has a barrier back of at least 0.15 eV. Its barrier is r²SCAN's highest saddle over the start, with no zero-point energy or correction for images. Where it has several, those within 0.1 eV of that one were tested too, and some lower ones, as where its prefactor is large. Its rate adds the waiting time over any of them that lengthens the wait by a quarter or more in some method. An untested one may still be the slowest. A rate is along that one way, and counts no time in any minimum but the start. A hop's end may fall further. A single hop may be undone, so these aren't the activation energies of diffusion. Climbing-image nudged elastic bands (NEBs) ran towards the likeliest neighbouring minima. A saddle was sought at each hump, and any that converged was relaxed down both sides, until saddles, or NEBs with no hump, joined the two ends, or a few rounds had run. The lowest hops found are given, with each sort of end in turn. Rates are from harmonic transition-state theory with quantum modes and no thermal expansion, times Skodje and Truhlar's tunnelling factor for a parabolic barrier. A prefactor is one saddle's rate divided by exp(−barrier/kT), so it includes the zero-point energy, which the barrier leaves out. Every method's rate has r²SCAN's prefactor, in which any other mode within 15 cm⁻¹ of zero counts as 15. The modes are the whole cell's, at the lower cutoff. Structures and charges are r²SCAN's. In, Ga and Zn count as bonded to O within 2.65, 2.35 and 2.5 Å, and to H within 2.45, 2.2 and 2.25. A bond to O is broken or made if it passes that by 0.15 Å on both sides. Coordinates are in Å from the O, the vacant site, the H or the middle of two H.", "film's_making": "The film is modelled by 6 cubic, periodic and stoichiometric cells of 150 atoms, with no surface and no hydrogen of their own. A learned potential cooled each from a melt, at 30 K/ps from 1,900 to 700 K, at no pressure. Most compositions were cooled more slowly, but those like this one then tend to crystallise. 2 more of this film's cells were dropped for beginning to crystallise. r²SCAN relaxed the cells to zero pressure, though a cube keeps a shear stress of about 1 GPa, and aged them: it put a vacancy (neutral, and +2) or a proton at each O, or a hydride beside each metal atom, relaxed, undid that and relaxed again, and kept any form that was over 0.04 eV lower with no O–O or metal–metal bond. A wider search can still find lower ones. A sputtered or ALD film isn't made so, and its structure may differ.", "known_errors": "At 34 sites r²SCAN's search was repeated with twice the effort and another seed. Of their 50 lowest barriers, 37 stayed within 0.05 eV. The rest moved by a median of 24%, and three several-fold, mostly as the defect began in another form. At the full cutoff and with opposite finite differences, 12 hops' r²SCAN prefactors moved by 0.08 of a decade (root mean square; 20%), but the harmonic approximation itself wasn't tested. Converged again in cells eight times as large, in r²SCAN at the lower cutoff, 61 barriers moved by 0.10 eV (root mean square; 12% of their mean), and most where the defect rearranges the film widely. Nine more had saddles whose filled level lay over r²SCAN's conduction edge or within 0.3 eV of it, and at least four of those ionised. Even with their electrons kept at the defect, the nine fell by 25% on average (17% in HSE06 at those structures), and two by over 75%. At the same structures, 31 r²SCAN barriers differed in VASP by 0.05 eV (root mean square; 6%). Against the RPA at the same structures, 36 barriers of defects with H were on average 12% lower in r²SCAN, and 7 to 8% in HSE06 and DD-PBE0, while HISS's scattered by 12%. For 24 of bare vacancies, the root mean square difference was 5% in HSE06 and DD-PBE0, 10% in r²SCAN and 14% in HISS.", "lab_check": "We found no measured barrier or rate that is known to be this defect's, so these values are unchecked. Models of films' anneals and transistors' drift that were built on like calculations have missed their tests against measurements.", "cell": {"atoms": "In12 Zn60 O78", "side_Å": 12.18, "film's_density_g/cm³": 5.92}, "site": "cell 5, site 116, an O that was chosen beside its cell's widest void", "charges": [{"charge": "0", "start": {"hydrogen_is": "H₂", "hydrogen": [{"nearest_O_Å": 2.216, "other_H_Å": 0.749, "Bader_charge_e": 0.03}, {"nearest_O_Å": 2.42, "its_metals": "Zn at 2.16 Å (4 O)", "other_H_Å": 0.749, "Bader_charge_e": -0.05}]}, "search": "33 relaxations at neighbouring places, 28 NEBs and 36 saddles", "hops": [{"hop": "from H₂ to one H on metal and a hydroxyl", "saddles_on_the_way": 1, "H_moves_Å": [1.48, 1.08], "film's_change": {"furthest_move": "Zn by 0.82 Å", "move_over_0.5_Å": "1 Zn", "bonds_broken": "1 Zn–O", "bonds_made": "1 Zn–O"}, "saddle": {"its_unstable_mode_moves_most": "H", "hydrogen": [{"nearest_O_Å": 1.163, "next_O_Å": 2.75, "between_those_O_Å": 3.14, "nearest_O's_metals": "Zn at 2.01 Å (4 O), Zn at 2.11 Å (4 O), Zn at 2.12 Å (4 O), Zn at 2.22 Å (4 O)", "other_H_Å": 1.084, "Bader_charge_e": 0.42}, {"nearest_O_Å": 2.244, "its_metals": "Zn at 1.95 Å (4 O)", "other_H_Å": 1.084, "Bader_charge_e": -0.45}], "atoms_within_3.5_Å_of_the_moving_H_xyz": "H 0.00 0.00 0.00; H 0.32 1.04 0.03; O -0.21 -1.14 -0.03; Zn 1.80 -1.02 0.61; Zn -0.82 -0.93 -2.05; Zn -1.61 -1.28 1.40; Zn -2.23 1.41 -0.08; O -1.89 0.70 1.88; O -2.23 0.38 -1.66; O 2.39 -0.77 -1.25; O 1.55 -0.16 2.41; Zn 0.54 2.95 -0.21; Zn 1.80 0.75 -2.36; Zn -0.09 0.67 3.12; O 0.16 0.19 -3.28; Zn 2.23 1.61 1.85; Zn -0.50 -3.33 -0.31; O -1.41 3.14 0.16; O 0.96 2.61 -2.11", "imaginary_wavenumber_cm⁻¹": 684}, "end": {"hydrogen_is": "one H on metal and a hydroxyl", "hydrogen": [{"nearest_O_Å": 0.975, "next_O_Å": 2.74, "between_those_O_Å": 3.28, "nearest_O's_metals": "Zn at 2.01 Å (4 O), Zn at 2.05 Å (4 O), Zn at 2.09 Å (4 O)", "other_H_Å": 1.751, "Bader_charge_e": 0.56}, {"nearest_O_Å": 2.474, "its_metals": "Zn at 1.68 Å (4 O), Zn at 1.80 Å (4 O)", "other_H_Å": 1.751, "Bader_charge_e": -0.43}]}, "end_over_the_start_eV": {"r²SCAN": 0.35, "HSE06": 0.29, "DD-PBE0": 0.29, "HISS": 0.28, "HSE06, relaxed": 0.27}, "barrier_eV": {"r²SCAN": 0.59, "HSE06": 0.57, "DD-PBE0": 0.58, "HISS": 0.68, "HSE06, relaxed": 0.57}, "barrier's_range_across_methods": {"eV": 0.11, "percent_of_their_mean": 18}, "zero-point_change_eV": -0.08, "rates": {"100 °C": {"prefactor_THz": 73.0, "log10_of_the_rate_per_second": {"r²SCAN": 5.9, "HSE06": 6.2, "DD-PBE0": 6.0, "HISS": 4.7, "HSE06, relaxed": 6.1}, "range_in_decades": 1.4, "H's_rate_over_D's": 3.0}, "250 °C": {"prefactor_THz": 32.0, "log10_of_the_rate_per_second": {"r²SCAN": 7.8, "HSE06": 8.0, "DD-PBE0": 7.9, "HISS": 7.0, "HSE06, relaxed": 8.0}, "range_in_decades": 1.0, "H's_rate_over_D's": 2.5}, "400 °C": {"prefactor_THz": 19.0, "log10_of_the_rate_per_second": {"r²SCAN": 8.9, "HSE06": 9.0, "DD-PBE0": 9.0, "HISS": 8.2, "HSE06, relaxed": 9.0}, "range_in_decades": 0.8, "H's_rate_over_D's": 2.2}}}, {"hop": "H₂ moves to another place", "saddles_on_the_way": 1, "H_moves_Å": [3.37, 2.44], "film's_change": {"furthest_move": "Zn by 0.13 Å"}, "saddle": {"its_unstable_mode_moves_most": "H", "hydrogen": [{"nearest_O_Å": 1.903, "its_metals": "Zn at 2.03 Å (4 O)", "other_H_Å": 0.76, "Bader_charge_e": -0.08}, {"nearest_O_Å": 1.759, "its_metals": "Zn at 2.12 Å (4 O)", "other_H_Å": 0.76, "Bader_charge_e": 0.05}], "atoms_within_3.5_Å_of_the_moving_H_xyz": "H 0.00 0.00 0.00; H -0.08 0.75 0.06; O 0.01 -1.54 -1.12; Zn -0.80 -1.70 0.77; Zn -0.52 0.03 -2.24; Zn -0.13 1.10 2.15; O 0.13 2.39 0.66; Zn 2.01 -1.15 -1.09; O -0.83 -0.72 2.56; O 2.48 0.85 -1.33; O 2.19 -1.77 0.84; Zn 1.84 2.37 -0.29; O -1.39 1.94 -1.84; Zn -1.78 2.68 -0.06; O -2.63 -1.94 0.15", "imaginary_wavenumber_cm⁻¹": 196}, "end": {"hydrogen_is": "H₂", "hydrogen": [{"nearest_O_Å": 1.978, "other_H_Å": 0.755, "Bader_charge_e": 0.01}, {"nearest_O_Å": 2.055, "its_metals": "Zn at 2.08 Å (4 O)", "other_H_Å": 0.755, "Bader_charge_e": -0.05}]}, "end_over_the_start_eV": {"r²SCAN": 0.42, "HSE06": 0.39, "DD-PBE0": 0.4, "HISS": 0.4, "HSE06, relaxed": 0.4}, "barrier_eV": {"r²SCAN": 0.63, "HSE06": 0.59, "DD-PBE0": 0.6, "HISS": 0.6, "HSE06, relaxed": 0.59}, "barrier's_range_across_methods": {"eV": 0.03, "percent_of_their_mean": 5}, "zero-point_change_eV": 0.03, "rates": {"100 °C": {"prefactor_THz": 0.87, "log10_of_the_rate_per_second": {"r²SCAN": 3.5, "HSE06": 3.9, "DD-PBE0": 3.9, "HISS": 3.8, "HSE06, relaxed": 3.9}, "range_in_decades": 0.4, "H's_rate_over_D's": 1.3}, "250 °C": {"prefactor_THz": 0.98, "log10_of_the_rate_per_second": {"r²SCAN": 6.0, "HSE06": 6.3, "DD-PBE0": 6.2, "HISS": 6.2, "HSE06, relaxed": 6.3}, "range_in_decades": 0.3, "H's_rate_over_D's": 1.4}, "400 °C": {"prefactor_THz": 1.0, "log10_of_the_rate_per_second": {"r²SCAN": 7.3, "HSE06": 7.6, "DD-PBE0": 7.5, "HISS": 7.5, "HSE06, relaxed": 7.6}, "range_in_decades": 0.2, "H's_rate_over_D's": 1.4}}}, {"hop": "from H₂ to one H on metal and a hydroxyl", "saddles_on_the_way": 2, "H_moves_Å": [1.54, 2.0], "film's_change": {"furthest_move": "Zn by 0.98 Å", "move_over_0.5_Å": "1 Zn and 2 O", "bonds_broken": "2 Zn–O", "bonds_made": "2 Zn–O"}, "saddle": {"its_unstable_mode_moves_most": "H", "hydrogen": [{"nearest_O_Å": 2.233, "its_metals": "Zn at 1.83 Å (3 O)", "other_H_Å": 0.914, "Bader_charge_e": -0.36}, {"nearest_O_Å": 1.328, "next_O_Å": 2.69, "between_those_O_Å": 3.01, "nearest_O's_metals": "Zn at 1.93 Å (4 O), Zn at 1.94 Å (4 O), Zn at 1.96 Å (4 O)", "its_metals": "Zn at 2.04 Å (3 O), Zn at 2.17 Å (4 O)", "other_H_Å": 0.914, "Bader_charge_e": 0.33}], "atoms_within_3.5_Å_of_the_moving_H_xyz": "H 0.00 0.00 0.00; H 0.15 -0.75 0.49; O -0.25 1.21 -0.49; Zn 1.01 -1.50 -0.93; Zn -0.44 1.59 1.42; O 1.49 1.10 1.96; Zn -1.30 1.24 -2.12; Zn 1.20 2.19 -1.31; O -0.59 -2.16 -1.72; O 1.84 -0.27 -2.25; Zn -1.70 -2.72 -0.27; O 1.61 -2.77 0.43; O -2.31 1.34 1.83; O -3.12 -1.38 -0.05", "imaginary_wavenumber_cm⁻¹": 595}, "end": {"hydrogen_is": "one H on metal and a hydroxyl", "hydrogen": [{"nearest_O_Å": 2.328, "its_metals": "Zn at 1.67 Å (3 O)", "other_H_Å": 1.374, "Bader_charge_e": -0.45}, {"nearest_O_Å": 1.005, "next_O_Å": 2.75, "between_those_O_Å": 3.12, "nearest_O's_metals": "Zn at 1.98 Å (4 O), Zn at 1.99 Å (4 O), Zn at 2.05 Å (4 O)", "other_H_Å": 1.374, "Bader_charge_e": 0.54}]}, "end_over_the_start_eV": {"r²SCAN": 0.47, "HSE06": 0.38, "DD-PBE0": 0.38, "HISS": 0.35, "HSE06, relaxed": 0.37}, "barrier_eV": {"r²SCAN": 0.69, "HSE06": 0.64, "DD-PBE0": 0.65, "HISS": 0.63, "HSE06, relaxed": 0.64}, "barrier's_range_across_methods": {"eV": 0.06, "percent_of_their_mean": 9}, "zero-point_change_eV": 0.02, "rates": {"100 °C": {"prefactor_THz": 0.84, "log10_of_the_rate_per_second": {"r²SCAN": 2.6, "HSE06": 3.3, "DD-PBE0": 3.2, "HISS": 3.4, "HSE06, relaxed": 3.3}, "range_in_decades": 0.8, "H's_rate_over_D's": 2.2}, "250 °C": {"prefactor_THz": 0.61, "log10_of_the_rate_per_second": {"r²SCAN": 5.2, "HSE06": 5.6, "DD-PBE0": 5.5, "HISS": 5.7, "HSE06, relaxed": 5.6}, "range_in_decades": 0.6, "H's_rate_over_D's": 2.0}, "400 °C": {"prefactor_THz": 0.48, "log10_of_the_rate_per_second": {"r²SCAN": 6.5, "HSE06": 6.9, "DD-PBE0": 6.8, "HISS": 7.0, "HSE06, relaxed": 6.9}, "range_in_decades": 0.4, "H's_rate_over_D's": 1.9}}}]}], "note_on_the_runs": "A run of rough relaxations has up to four, with the time of all and the steps of the longest.", "run_times": ["rough r²SCAN relaxations of a search, in our DFT code, 9 runs (152 atoms): 84 to 356 s each on 8 vCPUs (AMD EPYC).", "rough r²SCAN bands, with their saddles and descents, in our DFT code, 28 runs (152 atoms): 130 to 2,030 s each on 8 vCPUs (AMD EPYC, Intel Xeon).", "r²SCAN saddle search and single point, in our DFT code, 3 runs (152 atoms): 164 to 571 s each on 8 vCPUs (AMD EPYC, Intel Xeon).", "single points in HSE06, DD-PBE0, HISS, with the search for lower states, in our DFT code, 5 runs (152 atoms): 472 to 973 s each on 16 vCPUs (AMD EPYC, Intel Xeon).", "HSE06 saddle search and single point, in our DFT code, 3 runs (152 atoms): 455 to 1,113 s each on 16 vCPUs (AMD EPYC, Intel Xeon).", "r²SCAN relaxation and single point, in our DFT code, 3 runs (152 atoms): 130 to 186 s each on 8 vCPUs (AMD EPYC, Intel Xeon).", "HSE06 relaxation and single point, in our DFT code, 3 runs (152 atoms): 338 to 408 s each on 16 vCPUs (AMD EPYC).", "the whole cell's rough r²SCAN force constants, by finite differences, in our DFT code, 4 runs (152 atoms): 7,896 to 12,096 s each on 4 vCPUs (AMD EPYC, Intel Xeon).", "single points in HSE06, DD-PBE0, HISS, with the search for lower states, in our DFT code (152 atoms): 40 s on one H100."]}